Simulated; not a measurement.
{"subject": "Segregation of Ta to the Σ17 (530)[001] symmetric tilt boundary of Mo (bcc)", "series": ["Guests at the Σ17 (530)[001] symmetric tilt boundary of Mo (bcc), in which the guest changes", "Ta at the grain boundaries of Mo (bcc), in which the boundary changes", "Ta at the Σ17 (530)[001] symmetric tilt boundary of bcc metals, in which the host changes"], "method": "Plane-wave PAW r²SCAN, at a cutoff of 450 eV, with no spin–orbit coupling, zero-point energy or entropy. The periodic cell has 144 sites and one guest for every 0.87 nm² of the boundary, 9.5 Å from its images. Its size is fixed, and its second boundary, whose atoms are held, is 13.2 Å away. The learned potential PET-MAD proposed forms at the boundary from 22 starts. r²SCAN relaxed 6 of those forms, mostly the likeliest to be lowest. The perfect crystal, in a cell of 128 sites, was searched likewise. The starts had the guest both on sites and in holes, and an atom that it replaces goes to the perfect crystal. A guest beside a vacancy wasn't tried, and a large one may lie lower there. Relaxations ran to 0.015 eV/Å, looser than the program's default, on 4 k-points with a Gaussian smearing of 0.25 eV. Each energy is a single point on 25 k-points, at a smearing of 0.15 eV, with a search for lower electronic states, extrapolated to no smearing. In those the program solves a few k-points and interpolates to the rest, which isn't its default, and the search's trials take a coarser mesh. The other cells' meshes are about as dense. The other methods are such single points on r²SCAN's lowest structures, scaled to their own volume of Mo: PBEsol (300 eV, lengths × 0.9932) and RPBE (300 eV, lengths × 1.008). Neighbours are an element's atoms up to 1.25 times as far as its nearest. A segregation energy is a form's energy less that of the guest's lowest form in the perfect crystal, so a negative one means that the boundary binds it. Whether the guest would dissolve or precipitate isn't tested.", "known_errors": "In our tests on 14 cases in metals, twice the area moved the lowest segregation energy by 0.04 eV on average (6% of the mean size, and at most 0.20 eV), and the change in the work of separation by 0.05 eV on average (5% of the mean size, and at most 0.39 eV). Harder searches on other potentials found a form over 0.05 eV lower, in the bulk or at the boundary, in none of 40 random cases, and on the faces in 1 of 40.", "lab_check": "This sort missed its lab check, of segregation energies in metals. Differences between guests' enthalpies in one metal were off by 0.43 eV, or 139% of their measured size. The median of three of our higher-energy boundaries stood for a polycrystal. Ours is the lowest site's energy at 0 K, while a measurement is made hot, and averages over many sites.", "clean_boundary": {"method": "r²SCAN", "crystal": "bcc", "sigma": 17, "disorientation_deg": 28.07, "energy_J_m2": 2.053, "excess_volume_A": 0.22, "work_of_separation_J_m2": 4.55, "roomiest_hole_radius_A": 2.0, "roomiest_hole_radius_in_the_bulk_A": 1.76, "repeat_in_coincidence_cells": 1, "found_by": "A search of 2,924 trials on interatomic potentials, ranked by the learned PET-MAD, varied the grains' slide, the boundary's number of atoms and its repeat, at the crystal's composition. r²SCAN relaxed the lowest candidates, and this is the lowest of those that ended soundly, or the simplest that ties with it."}, "in_the_perfect_crystal": [{"form": "in place of Mo", "r²SCAN": {"site_without_the_guest": {"neighbours": "14 Mo at a mean 2.91 Å", "Voronoi_volume_A3": 15.6}, "guest_to_neighbours_A": {"Mo": [2.75, 2.75, 2.75, 2.75, 2.75, 2.75, 2.75, 2.75, 3.15, 3.15, 3.15, 3.15, 3.15, 3.15]}, "guest_Voronoi_volume_A3": 15.9, "largest_move_of_the_host_A": 0.02, "guest_Bader_charge_e": 0.61}}], "at_the_boundary": [{"form": "in place of Mo, 0.7 Å from the plane (the roomiest site)", "such_places_per_nm2": 6.91, "r²SCAN": {"site_without_the_guest": {"neighbours": "13 Mo at a mean 2.99 Å", "Voronoi_volume_A3": 17.6}, "guest_to_neighbours_A": {"Mo": [2.71, 2.75, 2.78, 2.83, 2.85, 2.86, 3.13, 3.14, 3.17, 3.18, 3.19, 3.27, 3.37]}, "guest_Voronoi_volume_A3": 18.1, "largest_move_of_the_host_A": 0.07, "guest_Bader_charge_e": 0.68, "segregation_energy_eV": -0.1}}, {"form": "in place of Mo, 3.0 Å from the plane", "such_places_per_nm2": 6.91, "r²SCAN": {"site_without_the_guest": {"neighbours": "14 Mo at a mean 2.93 Å", "Voronoi_volume_A3": 16.2}, "guest_to_neighbours_A": {"Mo": [2.7, 2.75, 2.76, 2.77, 2.79, 2.81, 2.83, 3.04, 3.05, 3.06, 3.15, 3.15, 3.2, 3.21]}, "guest_Voronoi_volume_A3": 16.6, "largest_move_of_the_host_A": 0.08, "guest_Bader_charge_e": 0.63, "segregation_energy_eV": 0.01}}, {"form": "in place of Mo, 1.9 Å from the plane", "such_places_per_nm2": 6.91, "r²SCAN": {"site_without_the_guest": {"neighbours": "14 Mo at a mean 2.96 Å", "Voronoi_volume_A3": 16.7}, "guest_to_neighbours_A": {"Mo": [2.68, 2.72, 2.74, 2.79, 2.88, 2.88, 2.91, 2.97, 3.14, 3.16, 3.18, 3.24, 3.25, 3.25]}, "guest_Voronoi_volume_A3": 17.2, "largest_move_of_the_host_A": 0.08, "guest_Bader_charge_e": 0.64, "segregation_energy_eV": 0.08}}, {"form": "in place of Mo, 3.6 Å from the plane", "such_places_per_nm2": 6.91, "r²SCAN": {"site_without_the_guest": {"neighbours": "13 Mo at a mean 2.88 Å", "Voronoi_volume_A3": 15.5}, "guest_to_neighbours_A": {"Mo": [2.61, 2.7, 2.73, 2.75, 2.75, 2.77, 2.77, 2.78, 3.12, 3.14, 3.15, 3.15, 3.21]}, "guest_Voronoi_volume_A3": 15.8, "largest_move_of_the_host_A": 0.06, "guest_Bader_charge_e": 0.59, "segregation_energy_eV": 0.17}}, {"form": "in place of Mo, 2.6 Å from the plane", "such_places_per_nm2": 6.91, "r²SCAN": {"site_without_the_guest": {"neighbours": "12 Mo at a mean 2.85 Å", "Voronoi_volume_A3": 15.5}, "guest_to_neighbours_A": {"Mo": [2.56, 2.68, 2.68, 2.75, 2.76, 2.77, 2.78, 2.85, 3.12, 3.13, 3.15, 3.15]}, "guest_Voronoi_volume_A3": 15.9, "largest_move_of_the_host_A": 0.05, "guest_Bader_charge_e": 0.55, "segregation_energy_eV": 0.21}}, {"form": "in place of Mo, 1.6 Å from the plane (the tightest site)", "such_places_per_nm2": 6.91, "r²SCAN": {"site_without_the_guest": {"neighbours": "8 Mo at a mean 2.71 Å", "Voronoi_volume_A3": 15.4}, "guest_to_neighbours_A": {"Mo": [2.5, 2.62, 2.7, 2.72, 2.75, 2.75, 2.88, 3.06, 3.08, 3.08]}, "guest_Voronoi_volume_A3": 15.8, "largest_move_of_the_host_A": 0.16, "guest_Bader_charge_e": 0.52, "segregation_energy_eV": 0.37}}], "lowest_form": {"segregation_energy_eV": {"r²SCAN": -0.1, "PBEsol": -0.08, "RPBE": -0.08}, "agreement": "The methods agree on the sign. In r²SCAN, PBEsol and RPBE the boundary binds the guest. They span 0.02 eV, or 20% of the largest."}, "cohesion": {"method": "The cell is parted at the weakest cut that was found for the clean boundary (others may be as weak) by 13 Å of vacuum, with a dipole correction, and relaxed. The change in the work of separation is the guest's energy on the faces less that in its lowest form at the boundary (Rice and Wang's measure), so a positive one strengthens it and a negative one embrittles it. This is ideal brittle parting, with no plasticity, and it matters only as far as the guest gathers there. r²SCAN relaxed 5 of the potential's forms on the faces.", "lab_check": "This sort passed its lab check, of the sign of a guest's effect on cohesion in metals. Most of those measurements are loose, and the size of the change is unchecked.", "with_the_guest_in_its_lowest_form_on_or_just_under_either_face": {"form": "in place of Mo, 0.9 Å beneath the outermost plane of a face, though open to the vacuum", "r²SCAN": {"site_without_the_guest": {"neighbours": "10 Mo at a mean 2.86 Å"}, "guest_to_neighbours_A": {"Mo": [2.74, 2.74, 2.75, 2.75, 2.77, 2.77, 3.14, 3.14, 3.14, 3.15]}, "largest_move_of_the_host_A": 0.04, "guest_Bader_charge_e": 0.43, "change_in_work_function_eV": 0.02, "segregation_energy_eV": -0.01}, "change_in_work_of_separation_eV_per_guest": {"r²SCAN": 0.09, "PBEsol": 0.04, "RPBE": 0.09}, "at_this_coverage": {"r²SCAN": {"J_m2": 0.02, "percent_of_the_clean_work": 0.4}}, "agreement": "In r²SCAN and RPBE it raises the work of separation of the boundary. In PBEsol the value is within 0.05 eV of zero. They span 0.05 eV, or 56% of the largest."}, "with_the_guest_left_where_that_cut_finds_it": {"form": "in place of Mo, 0.3 Å beneath the outermost plane of a face, though open to the vacuum", "r²SCAN": {"site_without_the_guest": {"neighbours": "10 Mo at a mean 2.84 Å"}, "guest_to_neighbours_A": {"Mo": [2.65, 2.66, 2.75, 2.76, 2.76, 2.76, 3.12, 3.14, 3.15, 3.15]}, "largest_move_of_the_host_A": 0.11, "guest_Bader_charge_e": 0.49, "change_in_work_function_eV": 0.0, "segregation_energy_eV": 0.08}, "change_in_work_of_separation_eV_per_guest": {"r²SCAN": 0.18, "PBEsol": 0.13, "RPBE": 0.16}, "at_this_coverage": {"r²SCAN": {"J_m2": 0.03, "percent_of_the_clean_work": 0.7}}, "agreement": "The methods agree on the sign. In r²SCAN, PBEsol and RPBE it raises the work of this parting, which isn't the easiest. They span 0.05 eV, or 28% of the largest."}}, "structure": {"about": "The lowest form at the boundary, relaxed in r²SCAN, in Å, from the guest outwards. The boundary is normal to z.", "cell": [[9.452, 0.0, 0.0], [4.726, 9.186, 0.0], [0.0, 0.0, 26.369]], "atoms": "Ta 0.00 0.00 0.00; Mo 1.11 -2.24 -1.06; Mo 1.51 2.30 0.06; Mo -0.90 -2.39 1.11; Mo -1.66 2.28 0.06; Mo 1.31 0.51 -2.48; Mo -1.26 0.28 2.55; Mo -1.85 0.51 -2.47; Mo 3.14 0.06 -0.05; Mo -2.06 -2.18 -1.03; Mo -3.18 0.07 -0.08; Mo 1.92 0.29 2.54; Mo 0.29 2.42 2.18; Mo -0.26 2.69 -2.01; Mo 2.26 -2.31 1.09; Mo -0.36 -1.61 -3.07; Mo 0.50 -1.86 3.14; Mo -2.86 2.41 2.19; Mo 2.88 2.70 -2.01; Mo 2.79 -1.61 -3.08; Mo -2.65 -1.88 3.17; Mo -0.46 -4.34 -1.38; Mo 3.45 2.42 2.18; Mo 0.76 -4.54 1.22; Mo -4.03 -2.32 1.10; Mo -0.33 1.07 -4.67; Mo 0.41 0.80 4.76; Mo -3.51 -1.61 -3.08; Mo -4.39 0.27 2.53; Mo 4.45 0.51 -2.47; Mo 4.65 2.25 0.05; Mo 3.65 -1.87 3.16; Mo -2.41 -4.54 1.25; Mo -1.17 3.00 4.23; Mo 1.24 3.23 -4.13; Mo 1.21 -3.82 -3.62; Mo 1.23 -1.09 -5.22; Mo -2.74 0.79 4.76; Mo 1.98 3.00 4.23; Mo 2.82 1.07 -4.66; Mo -1.08 -4.07 3.63; Mo -1.13 -1.35 5.28; Mo -1.91 3.23 -4.13; Mo -1.94 -3.81 -3.60; Mo -1.92 -1.09 -5.22; Mo -5.21 -2.18 -1.03; Mo -3.60 -4.32 -1.38; Mo 2.01 -1.35 5.27; Mo 2.07 -4.06 3.61; Mo -3.48 1.07 -4.66; Mo 3.56 0.79 4.75; Mo -0.35 -3.25 -5.74; Mo 0.45 -3.51 5.81; Mo 4.39 3.23 -4.13; Mo -4.23 -4.07 3.62; Mo 6.03 2.70 -2.02; Mo -4.29 -1.35 5.28; Mo -1.14 1.35 6.89; Mo 1.24 1.61 -6.82; Mo 2.81 -3.25 -5.75; Mo -5.55 -4.53 1.23; Mo -1.91 1.61 -6.82; Mo 0.44 3.52 6.37; Mo 5.13 2.99 4.23; Mo 2.01 1.35 6.89; Mo -5.09 -3.81 -3.60; Mo -2.71 -3.52 5.82; Mo -0.34 3.78 -6.30; Mo -5.07 -1.09 -5.22; Mo -0.35 -0.54 -7.38; Mo -3.50 -3.25 -5.74; Mo 0.44 -0.81 7.45; Mo -2.72 3.52 6.37; Mo 2.81 3.77 -6.30; Mo 2.80 -0.54 -7.38; Mo -2.71 -0.81 7.45; Mo 3.59 3.52 6.37; Mo -6.75 -4.33 -1.38; Mo -3.50 -0.54 -7.38; Mo 4.39 1.61 -6.83; Mo 3.59 -0.81 7.45; Mo 1.23 -2.70 -7.91; Mo -1.92 -2.70 -7.91; Mo -1.13 -2.98 7.97; Mo 5.16 1.35 6.89; Mo 2.02 -2.97 7.97; Mo -5.86 -3.51 5.81; Mo -0.32 2.14 -8.97; Mo 0.43 1.89 9.06; Mo 5.96 3.77 -6.30; Mo -1.14 4.06 8.52; Mo -4.29 -2.97 7.97; Mo 1.25 4.34 -8.44; Mo 1.17 0.02 -9.57; Mo 2.83 2.14 -8.97; Mo -2.72 1.89 9.06; Mo -1.11 -0.25 9.58; Mo 2.01 4.06 8.53; Mo -1.90 4.34 -8.44; Mo -1.98 0.02 -9.57; Mo -5.07 -2.70 -7.91; Mo 2.04 -0.25 9.58; Mo -3.47 2.13 -8.97; Mo 3.59 1.89 9.06; Mo -0.42 -2.18 -10.03; Mo 0.47 -2.45 10.11; Mo 4.40 4.34 -8.44; Mo -4.26 -0.25 9.59; Mo 4.32 0.02 -9.57; Mo 2.73 -2.18 -10.03; Mo -2.68 -2.45 10.11; Mo 5.16 4.06 8.52; Mo -3.57 -2.18 -10.03; Mo 1.38 2.72 -11.01; Mo -1.78 2.72 -11.01; Mo -1.20 2.42 11.18; Mo 1.33 -4.33 -10.67; Mo 1.95 2.42 11.18; Mo -1.82 -4.33 -10.67; Mo -1.19 -4.57 10.72; Mo 1.96 -4.57 10.72; Mo 0.55 0.26 11.81; Mo -5.83 -2.45 10.11; Mo -0.66 0.48 -11.96; Mo -2.61 0.26 11.81; Mo 4.53 2.72 -11.01; Mo 2.50 0.48 -11.96; Mo 0.97 -1.72 -12.09; Mo -0.99 -1.87 12.15; Mo 3.70 0.26 11.81; Mo -2.18 -1.72 -12.09; Mo -4.35 -4.57 10.72; Mo 2.16 -1.87 12.15; Mo 5.10 2.42 11.18; Mo -4.97 -4.33 -10.67; Mo -3.81 0.48 -11.96; Mo -4.14 -1.87 12.15; Mo -5.33 -1.72 -12.09; Mo 0.18 2.87 -13.13; Mo 0.13 -4.11 13.11; Mo -2.97 2.87 -13.13; Mo 3.33 2.87 -13.13; Mo -3.02 -4.11 13.11; Mo -6.17 -4.11 13.11"}, "run_times": ["relaxations with the learned potential PET-MAD, which propose the guest's sites, 3 runs (128 to 144 atoms): 98 to 264 s each on 16 vCPUs (AMD EPYC).", "r²SCAN relaxation, 12 runs (128 to 144 atoms): 153 to 1,421 s each on 8 vCPUs (AMD EPYC, Intel Xeon).", "r²SCAN single point, with a search for lower electronic states, in the DFT code, 8 runs (128 to 144 atoms): 340 to 3,204 s each on 16 vCPUs (AMD EPYC, Intel Xeon).", "r²SCAN single point, with a search for lower electronic states, in the DFT code, 2 runs (128 to 144 atoms): 33 to 78 s each on one H200.", "PBEsol stresses of the perfect crystal, for its lattice, in the DFT code (1 atoms): 5 s on 16 vCPUs (AMD EPYC).", "PBEsol single point, with a search for lower electronic states, in the DFT code, 3 runs (128 to 144 atoms): 24 to 26 s each on one H200.", "PBEsol single point, with a search for lower electronic states, in the DFT code, 2 runs (128 to 144 atoms): 144 to 484 s each on 16 vCPUs (AMD EPYC, Intel Xeon).", "RPBE stresses of the perfect crystal, for its lattice, in the DFT code (1 atoms): 4 s on 16 vCPUs (AMD EPYC).", "RPBE single point, with a search for lower electronic states, in the DFT code, 3 runs (128 to 144 atoms): 18 to 32 s each on one H200.", "RPBE single point, with a search for lower electronic states, in the DFT code, 2 runs (128 to 144 atoms): 100 to 441 s each on 16 vCPUs (AMD EPYC, Intel Xeon).", "r²SCAN relaxation, in which at least one calculation stopped for want of memory: 581 s on 8 vCPUs (AMD EPYC).", "r²SCAN relaxation (144 atoms): 20 s on one H200.", "r²SCAN relaxation, 6 runs (144 atoms): 524 to 721 s each on 16 vCPUs (Intel Xeon).", "r²SCAN single point, with a search for lower electronic states, in the DFT code, in which at least one calculation stopped for want of memory, 3 runs: 121 to 227 s each on 16 vCPUs (AMD EPYC, Intel Xeon).", "r²SCAN single point, with a search for lower electronic states, in the DFT code, 3 runs (144 atoms): 846 to 2,864 s each on 32 vCPUs (AMD EPYC, Intel Xeon).", "PBEsol single point, with a search for lower electronic states, in the DFT code, 2 runs (144 atoms): 28 to 44 s each on one H100.", "RPBE single point, with a search for lower electronic states, in the DFT code, 2 runs (144 atoms): 31 to 41 s each on one H100."]}